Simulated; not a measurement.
{"reaction": "SiH(CH3)(OH)2 + H2O → SiH(OH)3 + CH4", "what": "Protolysis in the gas: the OH of H2O takes the place of CH3 on Si, and that leaves with its H.", "about": "One reaction of two uncharged molecules in the gas. The first is a precursor for atomic layer or chemical vapour deposition, a fragment of one or the product of its earlier exchanges, and the other a co-reactant, etchant, by-product or radical that it may meet. Such reactions run where doses overlap, and are only analogues of those on a surface. The reaction was listed by rule, so the same pair may react faster in another way, and its molecules may never have been made. Each is taken as a monomer, though some, such as BH3 and many of Al's, dimerise. Formulas show which atoms are joined, and no multiple bonds.", "method": {"program": "PySCF 2.15.1, in Gaussian basis sets with density fitting. Elements beyond Kr have scalar-relativistic core potentials, and lighter ones no relativity.", "search": "The learned potential OrbMol-v2 searched each molecule's shapes, conformers and spins. It sought the path from random guesses with the bonds half made, and by drawing the free molecules together, and followed each saddle down on both sides. Isomers of one complex are taken to interconvert freely.", "structures": "The lowest few forms of each molecule and the lowest path's saddles were relaxed in ωB97X-D3(BJ), in def2-TZVP with def2-SVP on C and H. So were that path's intermediates, and the reactants' complex and the deepest one where the potential binds them by over 34 kJ/mol, in one whole spin. That functional also gave the harmonic vibrations (by finite differences), the dipoles, the Mayer bond orders and the Hirshfeld charges, whose free atoms are spherical, spin-restricted Hartree–Fock ones.", "energies": "Single points on those structures in def2-TZVPD, with no counterpoise correction. ωB97M-V is the main method, and each molecule has the spin that is lowest in it. Open shells are unrestricted, and so is a singlet saddle, pair's complex or molecule with a partly filled d shell, where ωB97X-D3(BJ) finds that lower. Those states were tested for stability only in that functional, from which the others start. The d⁰ molecules of Cr, Ru and Os were tested too, unless a doubt says otherwise, but are taken as open shells only where all four functionals prefer that by 8 kJ/mol or more, since exact exchange favours it. Other singlet molecules are restricted and untested. r²SCAN has no exact exchange, and usually puts barriers too low. Spin–orbit coupling is left out, but for the levels of free O, OH and halogen atoms, which are from separate first-order PBE0 runs in our DFT code.", "CCSD(T)": "On restricted Hartree–Fock orbitals with a frozen core, in def2-TZVPP, plus MP2's change on going to def2-QZVPP. It isn't extrapolated to a complete basis. Transition metals' outer s and p shells, and the d shells of Ga to Br and In to I, are correlated in these valence bases with no counterpoise correction, which overbinds their saddles and complexes (by up to 26 kJ/mol, or 39%, in a few tests in MP2).", "thermal_terms": "Ideal gases at 1 bar, of rigid rotors with unscaled harmonic vibrations, each in one conformer. The entropy of modes under about 100 cm⁻¹ is damped by Grimme's formula. All the methods share these terms.", "rates": "Transition-state theory from the free reactants over each saddle, with Eckart's tunnelling. That is in series with their meeting, as hard spheres 5 Å across, and with the products' parting, by detailed balance with such a meeting (or for a single product, with its falling apart at kT/h). They're forward rates, in the limit of high pressure, with any complex in a steady state. An error of 10 kJ/mol changes one eightfold at 300 °C. The shared entropies' error can be tenfold too, and isn't in the spread."}, "known_errors": ["Against measurements on small molecules, ωB97M-V missed three of our five marks. Its reaction enthalpies are off by 7 kJ/mol on average (8%) in 27 cases with no transition metal, which passed, and by 20 (24%) in 14 with one, which missed. Its 16 rates of abstraction are off threefold on average, which passed. Its 12 other rates are off twentyfold, and their changes between like cases by 106%, which missed. The worst are its only two of transition metals: Ti(NMe2)4 with NH3 is ten million times too slow, for no known reason, and Fe(CO)4 with H2, which changes spin, 20,000 times too fast. Its 20 activation energies are off by 7 kJ/mol (42%), which missed. In that order CCSD(T), which lacks that Ti case, is off by 6%, 16%, elevenfold, eightfold and 21%. Four more cases have no calculated rate. Nearly all the rates are of silanes and germanes, and none is of Mo, W, Ru, Rh or Ir, nor of an exchange between centres, a silylation, an addition to an oxo or a transfer of O.", "In 47 random cases with a rate, most of them small, a separate search from other random starts gave one over ten times higher in 1 (2%), by 300,000 times, and over ten times lower in 2.", "DFT refines only the potential's lowest saddle for a stage, unless that fails. "], "molecules": {"SiH(CH3)(OH)2": {"spin": "singlet", "reacting_bonds": ["Si–C 1.85 Å, order 1.12"], "charges_e": ["Si +0.46"], "dipole_D": 0.9, "symmetry_number": 1}, "H2O": {"spin": "singlet", "reacting_bonds": ["H–O 0.96 Å, order 1.00"], "dipole_D": 2.05, "symmetry_number": 2}, "SiH(OH)3": {"spin": "singlet", "reacting_bonds": ["Si–O 1.64 Å, order 1.23"], "charges_e": ["Si +0.51"], "dipole_D": 1.63, "symmetry_number": 1}, "CH4": {"spin": "singlet", "reacting_bonds": ["H–C 1.10 Å, order 1.00"], "dipole_D": 0.0, "symmetry_number": 12}}, "reaction_enthalpy_at_298_K_kJ_mol": {"ωB97M-V": -113.5, "PW6B95-D3(BJ)": -115.8, "PBE0-D3(BJ)": -107.3, "r²SCAN-D4": -117.1, "CCSD(T)": -115.2, "range": "9.8 kJ/mol, 9% of their mean size", "signs": "agree"}, "of_which_zero_point_kJ_mol": 2.3, "reaction_entropy_at_298_K_J_mol_K": -9.8, "ωB97M-V_reaction_free_energy_at_1_bar_kJ_mol": {"100 °C": -109.8, "200 °C": -108.7, "300 °C": -107.5, "400 °C": -106.3}, "paths": [{"whole_spin": "singlet", "tries": 312, "path": "The lowest found. A lower one may exist.", "stages": [{"saddle_between": "the reactants' complex and the products' complex, by descents in DFT", "imaginary_mode_cm-1": "1314i", "enthalpy_over_the_free_reactants_at_298_K_kJ_mol": {"ωB97M-V": 150.7, "PW6B95-D3(BJ)": 149.6, "PBE0-D3(BJ)": 141.6, "r²SCAN-D4": 132.8, "CCSD(T)": 160.0, "range": "27.2 kJ/mol, 19% of their mean size", "signs": "agree"}, "of_which_zero_point_kJ_mol": 4.7, "entropy_at_298_K_J_mol_K": -171.8, "parting": ["Si–C 2.14 Å, order 0.66", "H–O 1.24 Å, order 0.42"], "forming": ["Si–O 1.89 Å, order 0.71", "H–C 1.37 Å, order 0.43"], "other_bonds_between_the_two": ["Si–H 1.81 Å, order 0.15"], "charge_on_the_first_reactants_atoms_e": -0.01, "structure_Å": "C 0.00 0.00 0.00; H 0.56 0.00 0.95; H -0.56 -0.94 -0.10; H 0.76 0.02 -0.81; Si -1.60 1.24 0.71; H -1.81 0.19 1.75; O -1.18 2.45 1.75; H -0.92 3.27 1.31; O -3.06 1.13 -0.08; H -3.69 0.57 0.39; O -0.98 2.23 -0.77; H -1.65 2.22 -1.47; H -0.39 1.14 -0.64"}], "lowest_complexes_found": [{"what": "the reactants' complex", "enthalpy_over_the_free_reactants_at_298_K_kJ_mol": {"ωB97M-V": -26.3, "PW6B95-D3(BJ)": -24.2, "PBE0-D3(BJ)": -26.3, "r²SCAN-D4": -27.8, "range": "3.6 kJ/mol, 14% of their mean size", "signs": "agree"}, "entropy_at_298_K_J_mol_K": -129.8, "parting": ["Si–C 1.85 Å, order 1.14", "H–O 0.97 Å, order 0.97"], "forming": ["Si–O 3.24 Å, order 0.04", "H–C 3.38 Å, order 0.00"], "charge_on_the_first_reactants_atoms_e": -0.02}]}], "rates": {"°C": [100, 200, 300, 400], "log10_rate_constant_cm3_per_molecule_and_s": {"ωB97M-V": [-35.9, -31.5, -28.6, -26.5], "PW6B95-D3(BJ)": [-35.7, -31.4, -28.5, -26.4], "PBE0-D3(BJ)": [-34.6, -30.5, -27.8, -25.8], "r²SCAN-D4": [-33.4, -29.5, -27.0, -25.1], "CCSD(T)": [-37.2, -32.5, -29.4, -27.2], "range": [3.8, 3.0, 2.4, 2.1]}, "ωB97M-V_log10_chance_per_collision": [-26.6, -22.3, -19.4, -17.4], "ωB97M-V_limited_at_300_°C_by": "a saddle", "ωB97M-V_tunnelling_factor_at_the_highest_saddle": [4.0, 2.2, 1.7, 1.4]}, "run_times": ["search over shapes, conformers and spins, with the learned potential OrbMol-v2, 4 runs (3 to 10 atoms): 9 to 24 s each on 4 vCPUs (Intel Xeon).", "ωB97X-D3(BJ) relaxations and vibrations, and single points in four functionals, in PySCF, 4 runs (3 to 10 atoms): 15 to 235 s each on 4 vCPUs (AMD EPYC, Intel Xeon).", "search for a reaction's path, with the learned potential OrbMol-v2, 2 runs (13 atoms): 310 to 521 s each on 16 vCPUs (AMD EPYC).", "ωB97X-D3(BJ) saddle search and vibrations, and single points in four functionals, in PySCF (13 atoms): 682 s on 8 vCPUs (AMD EPYC).", "ωB97X-D3(BJ) relaxation of a complex, its vibrations, and single points in four functionals, in PySCF (13 atoms): 267 s on 8 vCPUs (AMD EPYC).", "CCSD(T) in a triple-zeta basis, and MP2 in that and a quadruple-zeta one, in PySCF, 3 runs (8 to 13 atoms): 144 to 712 s each on 8 vCPUs (AMD EPYC, Intel Xeon).", "CCSD(T) in a triple-zeta basis, and MP2 in that and a quadruple-zeta one, in PySCF, 2 runs (3 to 5 atoms): 5 to 7 s each on 4 vCPUs (AMD EPYC)."]}